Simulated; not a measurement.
{"property": "segregation of a dopant, solute or vacancy to a planar fault", "host": "MoSi2", "host_structure": "C11b", "fault": "stacking fault on (1 1 0), with a shift of 1/4[1 -1 1]", "guest": "O on a site of Si", "series": ["Guests on sites of Si at the stacking fault on (1 1 0), with a shift of 1/4[1 -1 1] in C11b MoSi2"], "definition": "A segregation energy is that of the cell with the guest at a site, less that with it at the reference, 12.4 Å from the fault's middle. A negative one means that the fault binds the guest.", "method": "r²SCAN, with plane waves and PAW, in a fixed periodic cell of 132 sites, in which the faults lie 25 Å apart and the guest 9.0 Å from its images. The learned potential PET-MAD, which knows no charge, relaxed 15 starts, with the guest or its neighbours pushed off each site. r²SCAN relaxed every atom, from each ideal site and from a form off it, keeping each start's symmetry. The plane waves faded out smoothly about a cutoff of 540 eV, with Gaussian smearing of 0.2 eV, and energies are taken to zero width. It was relaxed on 3×3×1 k-points, and its energy is on 8×8×2. The DFT code's search for lower electronic states ran on each final structure, on the coarser mesh, and included magnetic ones. PBEsol and RPBE repeated the main sites as single points on r²SCAN's structures, at 510 and 510 eV. The structures were scaled by 0.998 for PBEsol and 1.010 for RPBE, which brings the pure host to that functional's own volume. There is no spin–orbit coupling, and no vibration or temperature. Neighbours are listed out to 3.14 Å, or to 1.22 times the nearest one's distance if that is more.", "known_errors": "These segregation energies haven't been checked against measurements. Wider or longer cells, or denser k-meshes, moved the energies of ten substitutional solutes in nonmagnetic elemental metals by 0.005 eV (5%) on average, and at most by 0.02. Larger cells weren't tried in compounds. A search with three times the starts and no symmetry changed one of 13 cases drawn at random, none of them an interstitial, by over 0.01 eV. That was Ni in TiN, by 0.06, which can leave its site in several directions. A metal's expansion is an estimate, corrected by the finer mesh's stress and a guessed stiffness, and can differ by 0.05 Å from its relaxed structure's.", "doubts": ["Some of these results are doubtful; see the notes after them."], "segregation_energy_on_the_site_nearest_the_fault's_middle_eV": {"r2SCAN": -0.619, "PBEsol": -0.521, "RPBE": -0.536}, "agreement": "The methods agree on the sign. They span 0.098, or 18% of their mean size.", "sites": [{"height_ang": -1.11, "segregation_energy_eV": {"r2SCAN": -0.619, "PBEsol": -0.521, "RPBE": -0.536}, "r2SCAN": {"without_the_guest": {"neighbours_ang": "1 Si at 2.566, 1 Mo at 2.573, 1 Si at 2.577, 2 Mo at 2.596, 1 Si at 2.603, 1 Mo at 2.606, 2 Si at 2.627, 1 Mo at 2.630", "bader_charge_e": -0.08}, "neighbours_ang": "1 Si at 1.661, 1 Mo at 2.196, 1 Mo at 2.209, 1 Si at 2.504, 1 Si at 2.576, 1 Si at 2.637, 1 Si at 2.691", "move_off_the_site_ang": 1.14, "bader_charge_e": -1.5, "segregation_on_the_coarser_mesh_eV": -0.64}}, {"height_ang": -3.36, "segregation_energy_eV": {"r2SCAN": -0.389, "PBEsol": -0.291, "RPBE": -0.313}, "r2SCAN": {"without_the_guest": {"neighbours_ang": "1 Si at 2.572, 2 Mo at 2.595, 1 Mo at 2.601, 1 Si at 2.603, 1 Mo at 2.607, 1 Mo at 2.623, 1 Si at 2.624, 1 Si at 2.629, 1 Si at 2.635", "bader_charge_e": -0.08}, "neighbours_ang": "1 Si at 1.680, 1 Mo at 2.214, 1 Mo at 2.265, 1 Si at 2.581, 1 Si at 2.603, 1 Si at 2.704, 1 Si at 2.710, 2 Mo at 3.127", "move_off_the_site_ang": 1.04, "bader_charge_e": -1.48, "segregation_on_the_coarser_mesh_eV": -0.396}}, {"height_ang": -5.62, "segregation_energy_eV": {"r2SCAN": 0.147}, "r2SCAN": {"without_the_guest": {"neighbours_ang": "1 Si at 2.570, 3 Mo at 2.602, 1 Mo at 2.612, 1 Mo at 2.624, 4 Si at 2.630", "bader_charge_e": -0.07}, "neighbours_ang": "1 Si at 2.253, 2 Mo at 2.271, 1 Si at 2.275, 1 Mo at 2.492, 1 Si at 2.726, 1 Si at 2.790, 1 Si at 2.934, 1 Si at 2.958", "move_off_the_site_ang": 0.59, "bader_charge_e": -1.14, "segregation_on_the_coarser_mesh_eV": 0.173}}, {"height_ang": -10.15, "segregation_energy_eV": {"r2SCAN": 0.172}, "r2SCAN": {"without_the_guest": {"neighbours_ang": "1 Si at 2.575, 4 Mo at 2.605, 1 Mo at 2.622, 4 Si at 2.628", "bader_charge_e": -0.08}, "neighbours_ang": "1 Si at 2.248, 1 Mo at 2.267, 1 Mo at 2.281, 1 Si at 2.287, 1 Mo at 2.494, 1 Si at 2.732, 1 Si at 2.789, 1 Si at 2.930, 1 Si at 2.959, 1 Mo at 3.125", "move_off_the_site_ang": 0.58, "bader_charge_e": -1.13, "segregation_on_the_coarser_mesh_eV": 0.196}}, {"height_ang": -12.41, "role": "the reference", "stands_at_eV": 0.0, "r2SCAN": {"without_the_guest": {"neighbours_ang": "1 Si at 2.575, 4 Mo at 2.605, 1 Mo at 2.622, 4 Si at 2.628", "bader_charge_e": -0.08}, "neighbours_ang": "1 Si at 1.748, 1 Mo at 2.249, 1 Mo at 2.295, 2 Si at 2.513, 2 Si at 2.830, 1 Si at 3.062, 2 Mo at 3.068, 1 Si at 3.103", "move_off_the_site_ang": 0.86, "bader_charge_e": -1.41}}], "relaxation_volume_at_the_reference_from_the_cell's_pressure_r2SCAN_ang3": 0.0, "clean_fault_r2SCAN": {"energy_mJ_per_m2": 323, "expansion_along_the_normal_ang": -0.08, "volume_for_each_site_ang3": 13.32}, "perfect_crystal_r2SCAN": {"space_group": "I4/mmm (139)", "unstrained_cell_to_which_the_indices_refer": {"a_ang": 3.202, "b_ang": 3.202, "c_ang": 7.818, "alpha": 90.0, "beta": 90.0, "gamma": 90.0}, "bulk_modulus_at_fixed_shape_and_sites_GPa": 222}, "structures_r2SCAN": {"about": "The atoms are those nearest the guest, in Å from it, with z along the fault's normal.", "cell_ang": [[9.035, 0.0, 0.0], [4.496, 7.837, 0.0], [-2.259, 0.0, 24.824]], "at_a_height_of_-1.11_ang": ["O 0.000 0.000 0.000", "Si -0.050 -0.857 1.422", "Mo -0.030 1.858 1.171", "Mo -0.035 -1.980 -0.978", "Si 2.207 -0.649 -0.990", "Si -2.278 -0.649 -1.011", "Si 2.272 0.587 1.205", "Si -2.334 0.584 1.207", "Mo 2.309 1.965 -0.984", "Mo -2.369 1.949 -0.967", "Si -0.044 3.085 -1.047", "Mo 2.238 -2.034 1.241", "Mo -2.298 -2.030 1.254", "Si 1.069 1.238 -3.092", "Mo -1.202 -0.063 -3.285", "Si -0.017 -3.350 1.210", "Si 1.062 -1.314 -3.194", "Mo 1.092 -0.081 3.487", "Si -1.153 1.224 3.452", "Si -1.215 -1.392 3.542", "Si 2.200 3.209 1.220", "Si -2.270 -3.311 -0.985", "Si 2.275 -3.325 -1.002", "Si -2.333 3.217 1.219", "Si -1.191 2.526 -3.203", "Si -1.142 -2.645 -3.217", "Si 1.058 2.516 3.446", "Si 1.117 -2.697 3.483", "Si 4.504 0.593 -0.996", "Mo 3.360 -0.058 -3.238"], "at_the_reference": ["O 0.000 0.000 0.000", "Si -0.062 1.747 0.000", "Mo 2.198 0.477 0.000", "Mo -2.254 0.429 0.000", "Si 1.018 -0.181 2.290", "Si 1.019 -0.181 -2.291", "Si -1.249 1.100 2.288", "Si -1.248 1.100 -2.289", "Si 2.176 -2.155 0.000", "Mo -1.268 -1.513 2.348", "Mo -1.268 -1.514 -2.349", "Si -2.242 -2.146 0.000", "Mo 1.018 2.413 2.266", "Mo 1.018 2.412 -2.267", "Mo -0.077 -3.528 0.000", "Si 0.993 -2.765 2.208", "Si 0.993 -2.765 -2.208", "Si 2.141 3.070 0.000", "Si -2.343 3.036 0.000", "Si 3.279 1.103 2.249", "Si 3.279 1.103 -2.249", "Si -3.468 -0.190 2.262", "Si -3.467 -0.190 -2.262", "Mo 3.288 -1.491 2.273", "Mo 3.288 -1.492 -2.274", "Si -1.231 3.744 2.257", "Si -1.230 3.744 -2.257", "Si -0.116 -0.855 4.541", "Si -0.116 -0.855 -4.542", "Si -4.616 -0.836 0.000"]}, "notes_on_the_results": {"doubts": ["The two farthest sites differ by 0.172 eV, or 28% of the largest energy near the fault, so the reference is that uncertain.", "The guest lies 0.86 Å off its site at the reference, and not every direction was tried at each site. "]}, "run_times": ["r²SCAN relaxation of the perfect crystal, in the DFT code (3 atoms): 56 s on 8 vCPUs (AMD EPYC).", "a search of a boundary's structures on the learned potential PET-MAD (33 atoms): 34 s on 16 vCPUs (Intel Xeon).", "r²SCAN relaxation of a fault, with single points of it and of the perfect crystal, in the DFT code (33 atoms): 749 s on 16 vCPUs (AMD EPYC).", "a search of a guest's sites and forms on the learned potential PET-MAD (132 atoms): 48 s on 16 vCPUs (Intel Xeon).", "r²SCAN runs of the wide cell without a guest, in the DFT code, 2 runs (132 atoms): 306 to 395 s each on 16 vCPUs (AMD EPYC, Intel Xeon).", "r²SCAN relaxation and single point of a guest at one site, in the DFT code, 10 runs (132 atoms): 881 to 3,459 s each on 16 vCPUs (AMD EPYC, Intel Xeon).", "PBEsol search for the perfect crystal's volume, in the DFT code (3 atoms): 12 s on 8 vCPUs (AMD EPYC).", "PBEsol single points on r²SCAN's structures, in the DFT code, 3 runs (132 atoms): 480 to 1,167 s each on 16 vCPUs (AMD EPYC, Intel Xeon, Intel Xeon Platinum 8488C).", "RPBE search for the perfect crystal's volume, in the DFT code (3 atoms): 15 s on 8 vCPUs (AMD EPYC).", "RPBE single points on r²SCAN's structures, in the DFT code, 3 runs (132 atoms): 445 to 763 s each on 16 vCPUs (AMD EPYC, Intel Xeon 6975P-C)."]}